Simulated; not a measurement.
{"property": "segregation of a dopant, solute or vacancy to a planar fault", "host": "Ge", "host_structure": "diamond-cubic", "fault": "extrinsic stacking fault on (1 1 1)", "guest": "N on a site of Ge, neutral, with its carrier, as in a heavily doped crystal", "series": ["Guests on sites of Ge at the extrinsic stacking fault on (1 1 1) in diamond-cubic Ge"], "definition": "A segregation energy is that of the cell with the guest at a site, less that with it at the reference, 11.1 Å from the fault's middle. A negative one means that the fault binds the guest. The record is for this charge alone, which needn't be the stable one. The dopant's carrier stays in the cell, at 2.6×10²⁰ per cm³, so a shallow one stands for a heavily doped crystal, and not for a lone neutral dopant.", "method": "r²SCAN in VASP 6.6.1, with plane waves and PAW, in a fixed periodic cell of 168 sites, in which the faults lie 23 Å apart and the guest 13.9 Å from its images. The learned potential PET-MAD, which knows no charge, relaxed 24 starts, with the guest or its neighbours pushed off each site. r²SCAN relaxed every atom, from each ideal site, shaken and without symmetry. It took the PAW files Ge and N, and our own optimiser moved the atoms. Any Bader charges are critic2's, on VASP's grid, and any moments are within the PAW spheres. The plane waves had a cutoff of 500 eV, with Gaussian smearing of 0.05 eV, and energies are taken to zero width. It was relaxed on 3×3×1 k-points, and its energy is on 5×5×2. Each final structure was run with and without spin, on the coarser mesh, unless it had closed shells and a gap of over 0.4 eV, and the lower state kept. HSE06 and PBEsol repeated the main sites as single points on r²SCAN's structures, at 500 and 500 eV. The structures were scaled by 1.004 for PBEsol, which brings the pure host to that functional's own volume. HSE06 began from r²SCAN's spin, at the one k-point (¼, ¼, ¼) and with a coarser grid for the orbitals, and its energies add r²SCAN's change from those to its own mesh and grid. There is no spin–orbit coupling, and no vibration or temperature. Neighbours are listed out to 3.00 Å, or to 1.22 times the nearest one's distance if that is more. The clean fault's and the perfect crystal's values are from smaller cells, with their own meshes and cutoffs.", "known_errors": "No segregation energy has been checked against a measurement. Wider or longer cells moved ten guests' energies by 0.003 eV (3%) on average, and at most by 0.019. A search with about three times the starts, and harder shakes, changed one of 32 cases drawn at random by over 0.01 eV: an interstitial H, by 0.08. None of those guests had a lone pair. Any checks and tests that are quoted were made in another program, our DFT code, on like cells. On 33 cases in semiconductors, the two programs' segregation energies differed on average by 0.005 eV (2%) in r²SCAN and 0.004 (2%) in HSE06, and at most by 0.04 of 1.5 eV.", "doubts": ["Some of these results are doubtful; see the notes after them."], "segregation_energy_on_the_site_nearest_the_fault's_middle_eV": {"r2SCAN": -0.033, "HSE06": -0.039, "PBEsol": -0.027}, "agreement": "The methods agree on the sign. They span 0.012, or 36% of their mean size.", "lowest_site_near_the_fault": {"height_ang": -5.35, "segregation_energy_eV": {"r2SCAN": -0.05, "HSE06": -0.05, "PBEsol": -0.05}}, "sites": [{"height_ang": -1.23, "segregation_energy_eV": {"r2SCAN": -0.033, "HSE06": -0.039, "PBEsol": -0.027}, "r2SCAN": {"without_the_guest": {"stacking": "cubic", "neighbours_ang": "4 Ge at 2.459"}, "neighbours_ang": "2 Ge at 2.134, 2 Ge at 2.143", "move_off_the_site_ang": 0.0, "bader_charge_e": -1.2, "segregation_on_the_coarser_mesh_eV": -0.042}}, {"height_ang": -2.05, "segregation_energy_eV": {"r2SCAN": -0.012, "HSE06": -0.021, "PBEsol": -0.028}, "r2SCAN": {"without_the_guest": {"stacking": "hexagonal", "neighbours_ang": "3 Ge at 2.460, 1 Ge at 2.480"}, "neighbours_ang": "3 Ge at 2.131, 1 Ge at 2.184", "move_off_the_site_ang": 0.02, "bader_charge_e": -1.2, "segregation_on_the_coarser_mesh_eV": -0.018}}, {"height_ang": -4.53, "segregation_energy_eV": {"r2SCAN": -0.002}, "r2SCAN": {"without_the_guest": {"stacking": "hexagonal", "neighbours_ang": "3 Ge at 2.460, 1 Ge at 2.480"}, "neighbours_ang": "3 Ge at 2.129, 1 Ge at 2.187", "move_off_the_site_ang": 0.02, "bader_charge_e": -1.2, "segregation_on_the_coarser_mesh_eV": -0.015}}, {"height_ang": -5.35, "segregation_energy_eV": {"r2SCAN": -0.05, "HSE06": -0.05, "PBEsol": -0.05}, "r2SCAN": {"without_the_guest": {"stacking": "cubic", "neighbours_ang": "4 Ge at 2.460"}, "neighbours_ang": "1 Ge at 2.130, 3 Ge at 2.142", "move_off_the_site_ang": 0.0, "bader_charge_e": -1.2, "segregation_on_the_coarser_mesh_eV": -0.042}}, {"height_ang": -8.63, "segregation_energy_eV": {"r2SCAN": -0.005}, "r2SCAN": {"without_the_guest": {"stacking": "cubic", "neighbours_ang": "4 Ge at 2.460"}, "neighbours_ang": "4 Ge at 2.141", "move_off_the_site_ang": 0.0, "bader_charge_e": -1.2, "segregation_on_the_coarser_mesh_eV": -0.018}}, {"height_ang": -11.09, "role": "the reference", "stands_at_eV": 0.0, "r2SCAN": {"without_the_guest": {"stacking": "cubic", "neighbours_ang": "4 Ge at 2.460"}, "neighbours_ang": "1 Ge at 2.135, 3 Ge at 2.143", "move_off_the_site_ang": 0.0, "bader_charge_e": -1.2}}], "relaxation_volume_at_the_reference_from_the_cell's_pressure_r2SCAN_ang3": -21.7, "clean_fault_r2SCAN": {"energy_mJ_per_m2": 71.8, "expansion_along_the_normal_ang": 0.043, "volume_for_each_site_ang3": 22.95}, "perfect_crystal_r2SCAN": {"space_group": "Fd-3m (227)", "unstrained_cell_to_which_the_indices_refer": {"a_ang": 5.68, "b_ang": 5.68, "c_ang": 5.68, "alpha": 90.0, "beta": 90.0, "gamma": 90.0}, "bulk_modulus_at_fixed_shape_and_sites_GPa": 73, "unstrained_gap_on_its_own_denser_mesh_eV": 0.37}, "structures_r2SCAN": {"about": "The atoms are those nearest the guest, in Å from it, with z along the fault's normal.", "cell_ang": [[12.049, -6.957, 0.0], [0.0, 13.913, 0.0], [0.0, 0.0, 22.998]], "at_a_height_of_-1.23_ang": ["N 0.000 0.000 0.000", "Ge -0.001 0.001 2.132", "Ge 1.743 -1.006 -0.717", "Ge -1.749 -1.009 -0.719", "Ge -0.001 2.019 -0.719", "Ge -0.002 -2.275 3.186", "Ge 1.969 1.139 3.187", "Ge -1.973 1.139 3.186", "Ge 3.922 0.015 0.006", "Ge 1.948 -3.405 0.005", "Ge 1.972 3.394 0.006", "Ge -1.954 -3.406 0.005", "Ge -3.927 0.015 0.005", "Ge -1.977 3.393 0.005", "Ge 1.951 -1.126 -3.235", "Ge -1.958 -1.127 -3.236", "Ge -0.003 2.258 -3.236", "Ge -0.003 0.001 -4.183"], "at_the_reference": ["N 0.000 0.000 0.000", "Ge 0.000 0.001 2.135", "Ge 1.750 1.012 -0.712", "Ge 0.000 -2.021 -0.712", "Ge -1.750 1.011 -0.712", "Ge -1.972 -1.137 3.188", "Ge 1.970 -1.137 3.189", "Ge 0.000 2.278 3.188", "Ge 1.953 1.128 -3.206", "Ge 0.000 -2.254 -3.206", "Ge -1.952 1.128 -3.206", "Ge 3.927 -0.011 0.005", "Ge 1.974 -3.395 0.005", "Ge -1.976 -3.395 0.005", "Ge -3.928 -0.012 0.005", "Ge -1.953 3.409 0.005", "Ge 1.953 3.409 0.005"]}, "notes_on_the_results": {"doubts": ["In HSE06 a structure had a closed gap at its one k-point."]}, "run_times": ["r²SCAN relaxation of the perfect crystal, in VASP (2 atoms): 169 s on 16 vCPUs (AMD EPYC).", "r²SCAN relaxation of a fault, with single points of it and of the perfect crystal, in VASP (14 atoms): 325 s on 32 vCPUs (AMD EPYC).", "a search of a guest's sites and forms on the learned potential PET-MAD (168 atoms): 58 s on 16 vCPUs (Intel Xeon).", "r²SCAN runs of the wide cell without a guest, in VASP, 2 runs (168 atoms): 2,400 to 3,844 s each on 32 vCPUs (AMD EPYC).", "r²SCAN relaxation and single point of a guest at one site, in VASP, 6 runs (168 atoms): 16,556 to 23,388 s each on 32 vCPUs (AMD EPYC, Intel Xeon).", "HSE06 single points on r²SCAN's structures, in VASP, 4 runs (168 atoms): 2,511 to 4,148 s each on 32 vCPUs (AMD EPYC, Intel Xeon).", "PBEsol search for the perfect crystal's volume, in VASP (2 atoms): 15 s on 16 vCPUs (AMD EPYC).", "PBEsol single points on r²SCAN's structures, in VASP, 4 runs (168 atoms): 6,159 to 9,490 s each on 32 vCPUs (AMD EPYC)."]}